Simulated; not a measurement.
{"formula": "Cm2OS2", "space_group": "P2_1/c", "property": "magnetic ordering temperature, exchange couplings and magnons", "method": {"name": "r²SCAN fit to collinear orders' energies, with a classical Monte Carlo", "program": "The DFT code and UppASD 6.0.2", "known_error": "Our tests had too few crystals with such spins to give its error."}, "notes": ["These values belong to the calculated collinear order, which may well not be the real one, and another order would have others.", "The couplings are from the energies of collinear orders, with the relaxed crystal held. 28 runs were made, in cells of up to 40 atoms. The k-meshes have 12 to 24 points.", "The Curie–Weiss temperature is much rougher than an ordering temperature, and can have the wrong sign where couplings compete.", "With the same couplings, quantum spins S would have mean-field and Curie–Weiss temperatures (S + 1)/S times as large as these classical ones.", "An element's sites are numbered as they come in the structure.", "The remaining notes are on the crystal's structure and ground state.", "Nearly all the compounds of Cm from which the hull is built are copies of like elements' compounds, so a missing competing phase is likelier than usual.", "The gap in r²SCAN is typically 20 to 30% too narrow, by our tests.", "With spin–orbit coupling a gap in r²SCAN is usually too narrow, so it needn't be nearer the real one than the gap without.", "r²SCAN can choose the wrong magnetic order, or give one to a crystal that really has none."], "structure": {"cell": {"a": 8.441, "b": 7.119, "c": 6.997, "beta": 98.77}, "sites": [["Cm", "4e", 0.0812, 0.1362, 0.3136], ["Cm", "4e", 0.3626, 0.5553, 0.2498], ["O", "4e", 0.1176, 0.0863, 0.6488], ["S", "4e", 0.1764, 0.6441, 0.5662], ["S", "4e", 0.4215, 0.2237, 0.4709]], "relaxed_in": "r²SCAN", "starting_structure": "a guess, made by putting other elements into another crystal's structure, with its cell estimated from like compounds, by learned potentials and a fit to DFT's volumes"}, "values": {"neel_temperature_K": null}, "ground_state": {"method": "r²SCAN", "program": "dft", "energy_above_hull_meV_per_atom": 7, "magnetic_order": "antiferromagnetic"}, "notes_on_the_results": {"notes": ["Because of the f moments of Cm, none of the figures below is given as a value.", "They are fitted to E = −Σ J e·e over pairs of unit vectors, so a positive J favours parallel spins. There are 18 couplings, out to 5.6 Å, which take in those of longer bonds. Of the couplings, 3 are too small to tell from none, and taken as none. The fit misses the energies by 0.11 meV per spin, where those energies span 18 meV per spin. The spins are Cm1 7.0 and Cm2 7.0 μB, by the orders' net moments. Spin–orbit coupling is left out, and the functional describes the f moments of Cm badly, so what follows may be far from the truth.", "The chief couplings in meV, each with the first atom's number of such neighbours and how their spins lie: Cm1–Cm1 −5.75 (1 at 3.68 Å, parallel), −5.37 (2 at 3.86 Å, opposed), −2.65 (2 at 3.86 Å, opposed), −0.36 (1 at 4.80 Å, parallel); Cm1–Cm2 −5.78 (1 at 3.75 Å, opposed), −2.06 (1 at 3.82 Å, opposed), −4.19 (1 at 3.88 Å, parallel), +0.19 (1 at 4.82 Å, parallel), −0.47 (1 at 5.63 Å, parallel), −0.41 (1 at 5.63 Å, parallel); Cm2–Cm2 −0.61 (1 at 3.97 Å, parallel), −0.87 (2 at 4.25 Å, opposed), −0.98 (2 at 4.46 Å, opposed), −0.50 (1 at 4.55 Å, parallel), −0.38 (2 at 5.58 Å, opposed).", "All of one atom's couplings add up to: Cm1 +12.9, Cm2 +6.30 meV. In such a sum each counts as positive where it favours this order. In the model, parallel spins lie 18 meV per spin above this order, with the structure held.", "Cooled in UppASD, the model ends in a spiral or canted state, 0.43 meV per spin below this order. That gain is 8.3% of the cooled state's energy. In that state the Cm1–Cm1 pairs at 3.86 Å that are opposed in this order have a mean cosine of −0.27, and the Cm1–Cm2 pairs at 3.88 Å that are parallel in this order have a mean cosine of −0.56.", "In a classical Monte Carlo (UppASD) the cooled state orders at 11 K, against 49 K in mean field. That state isn't the collinear order that was calculated. The Curie–Weiss temperature is −103 K for these classical spins."]}, "run_times": {"this_property": ["r²SCAN single point, 20 runs (spin-polarised): from 15 s (20 atoms, 24 k-points) to 2.1 min (40 atoms, 12 k-points) on 16 vCPUs, summing to 17 min.", "r²SCAN single point, 8 runs (20 atoms, 24 k-points, spin-polarised): 33 to 54 s each on 4 vCPUs (AMD EPYC), summing to 6.2 min.", "UppASD, classical Heisenberg Monte Carlo temperature scan with the model's ground state (8 spins and 52 couplings per cell, supercells of some thousands of spins): 53 s on 16 vCPUs (AMD EPYC).", "Together these used 5.1 vCPU-hours."]}}